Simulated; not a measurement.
{"material": "P4/mmm K₂PtCl₄(111) on Pn-3m SiC₂N₄(110)", "family": "junctions of semiconductors and insulators", "design": {"substrate": "SiC2N4", "film": "K2PtCl4", "fit": 1}, "method": "One abrupt interface between two stoichiometric slabs in vacuum, at 0 K, with the film strained to the substrate. Indices are on the axes of each space group's standard setting. Each crystal was relaxed beforehand in r²SCAN+rVV10 in VASP. The learned potential PET-MAD ranked its faces and endings, and with D3 chose the arrangement, and but for magnetic metals and some other magnets set the film's thinning and inner displacements and each slab's far face, which DFT holds as they are. r²SCAN+rVV10 in our DFT code (PAW, 480 eV, dipole correction) relaxed up to 6 Å on each side of the interface, and the same atoms of each slab alone, for up to three pairs of endings. The values are those of the pair with the highest work of separation less the cost of its two cuts, which is the potential's less what the bare slabs gain in DFT. That pair's bare substrate is then looked up in a table, made once beforehand, of the slabs that this library's calculations relaxed for the same cut of that face. The lowest in the same cell and on the same k-mesh is taken, unless one on another mesh, or in a smaller cell that tiles this one, is clearly lower. Any with more paired anions is passed over. The table's slab is run as it stands, in this cell and on this k-mesh, and here it's 0.53 J/m² lower than the search's own. So the work of separation, the substrate's bare levels and the dipole are that slab's. The bare film is the search's own, and may not be its lowest. The film is then joined to that slab again, as it is wherever under 0.5 J/m² of work is left. On that build the new cell ends 0.26 J/m² below the first, so it's reported, and its positions from the learned potential are that placing's. The single points of both bare slabs are then that build's too, as are the bulk runs that line the slabs up. HSE06's edges are from an earlier build, and keep the places that they have there against the middle of r²SCAN+rVV10's gap. Band edges are those of the unstrained bulk crystals in HSE06, plus any spin–orbit shift, lined up by the atoms' potentials in each slab's middle, and followed to the interface along any field there. The spin–orbit shifts of K₂PtCl₄ are from r²SCAN in VASP.", "check_against_measurements": {"summary": "The valence offsets were compared with published measurements on 103 pairs, whatever face was measured, and the conduction offsets on 40, many of them derived from measured gaps. They were 0.91 and 0.93 eV off (root mean square). Half of the valence offsets were within 0.38 eV, but 19 missed by over 1 eV, and the worst by 3.9 eV. Sorted afterwards, those with a face that is said to be made neutral by a partly filled plane, or with a warning of a field, did no better than predicting no change, and those with a gap of over 6 eV were about 1.2 eV off. The work and the dipole are unchecked. About a fifth of the library was added after this comparison: most of its magnets, ordered alloys and semimetals, every crystal of over 24 atoms, and those with Pr, Nd or a noble gas.", "properties": {"valence offset": {"bar": "missed, with a mean error in a change of 0.92 eV, against a bar of 0.35 and 1.76 for predicting no change", "least_change_taken_as_resolved": "0.95 eV"}, "conduction offset": {"bar": "missed, with a mean error in a change of 0.70 eV, against a bar of 0.35 and 1.42 for predicting no change", "least_change_taken_as_resolved": "0.95 eV"}}}, "warnings": ["Nothing tests how far the two crystals would react in time, or whether this interface could be grown. Other faces, endings or oxygen contents can give very different values."], "caution": "Some of these results are doubtful; see the notes after them.", "substrate": {"formula": "SiC2N4", "space_group": "Pn-3m", "lattice_lengths_A": [6.639, 6.639, 6.639], "face": "(110)", "cells_in_the_ending": 1, "outer_planes_before_relaxing": "N, C at 1.0 Å, N at 2.0 Å (the cut goes through a plane of N₂, and leaves it partly filled, with N)", "on_the_relaxed_bare_face": "each element's outermost atom lies at a depth of 0.0 Å for N, 0.1 Å for C and 1.1 Å for Si", "hse06_gap_eV": 5.56, "r2scan_rvv10_gap_without_spin_orbit_coupling_eV": 4.79, "spin_orbit_coupling_included": false, "bare_ionisation_energy_eV": 7.37, "bare_electron_affinity_eV": 1.8}, "film": {"formula": "K2PtCl4", "space_group": "P4/mmm", "lattice_lengths_A": [6.973, 6.973, 4.049], "face": "(111)", "cells_in_the_ending": 1, "outer_planes_before_relaxing": "Cl, K₂PtCl₂ at 1.5 Å, Cl₂ at 3.0 Å (the cut goes through a plane of Cl₂, and leaves it partly filled, with Cl)", "on_the_relaxed_bare_face": "each element's outermost atom lies at a depth of 0.0 Å for Cl, 1.4 Å for Pt and 1.5 Å for K", "note": "The lattice lengths are the unstrained crystal's, and the bare levels the strained film's.", "hse06_gap_eV": 3.07, "r2scan_rvv10_gap_without_spin_orbit_coupling_eV": 2.09, "spin_orbit_coupling_included": true, "bare_ionisation_energy_eV": 6.41, "bare_electron_affinity_eV": 3.34}, "fit": "2 cells of K₂PtCl₄(111) on 2 of SiC₂N₄(110), with [1-10] along [1-10], in 124.7 Å² and 196 atoms; the film is strained by +4.1% and −4.8% in the plane and +0.3% along its normal", "values": {"valence_offset_eV": null, "conduction_offset_eV": null, "work_of_separation_J_per_m2": 0.19, "shortest_distance_across_A": 2.89, "interface_dipole_eV": null, "alignment": null}, "standard_errors": {}, "definitions": {"valence_offset_eV": "The film's valence edge less the substrate's.", "conduction_offset_eV": "The film's conduction edge less the substrate's.", "work_of_separation_J_per_m2": "The energy to part the interface into two relaxed slabs, with the film still strained.", "shortest_distance_across_A": "The shortest distance between an atom of the substrate and one of the film.", "interface_dipole_eV": "How far joining raises the film's levels against the substrate's, from where a common vacuum level puts them."}, "search": ["the learned potential PET-MAD, with D3's dispersion, relaxed 32 placings, and has a work of separation of 0.03 J/m² for the first joined cell, against its own bare slabs", "SiC₂N₄ ends, before relaxing and in one cell of its face, in N, C at 1.0 Å, N at 2.0 Å (the cut goes through a plane of N₂, and leaves it partly filled, with N)", "K₂PtCl₄ ends, before relaxing and in one cell of its face, in Cl, K₂PtCl₂ at 1.5 Å, Cl₂ at 3.0 Å (the cut goes through a plane of Cl₂, and leaves it partly filled, with Cl)"], "other_endings": [], "bonding": "shortest distance across 2.89 Å (K–N, the film's atom first); contacts within 1.17 times their covalent radii and 0.7 Å of both atoms' shortest: K–N 2.4 per nm² at 2.89–3.09 Å", "structure": {"cell_A": [[0.0, 9.39, 0.0], [-13.279, 0.0, 0.0], [0.0, 0.0, 51.2]], "symbols": "N C N Si Si C C N N N N N N C C N N Si Si C C N N N N N N C C N N Si Si C C N N N N N N C C N N Si Si C C N N N N N C N N C N Si Si C C N N N N N N C C N N Si Si C C N N N N N N C C N N Si Si C C N N N N N N C C N N Si Si C C N N N N N C N Cl K K Pt Cl Cl Cl Cl K K Pt Cl Cl Cl Cl K K Pt Cl Cl Cl Cl K K Pt Cl Cl Cl Cl K K Pt Cl Cl Cl Cl K K Pt Cl Cl Cl Cl K K Pt Cl Cl Cl Cl K K Pt Cl Cl Cl Cl K K Pt Cl Cl Cl Cl K K Pt Cl Cl Cl Cl K K Pt Cl Cl Cl Cl K K Pt Cl Cl Cl", "substrate_atoms": 112, "positions_from_the_learned_potential_A": [[-4.8, 4.97, 6.86], [-5.18, 5.06, 7.97], [-5.51, 5.14, 9.2], [-6.69, 5.15, 10.3], [-2.95, 0.44, 10.83], [-1.91, 7.36, 10.43], [-1.57, 2.67, 10.2], [-2.76, 8.24, 10.68], [-1.18, 6.46, 10.22], [-1.98, 1.5, 10.08], [-1.09, 3.74, 10.27], [-4.21, 1.0, 11.73], [-6.12, 5.23, 11.89], [-4.94, 0.45, 12.56], [-5.18, 4.98, 12.62], [-5.67, 0.0, 13.37], [-4.29, 4.69, 13.37], [-6.64, 0.0, 14.73], [-3.32, 4.69, 14.73], [-1.66, 2.35, 14.73], [-1.66, 7.04, 14.73], [-2.35, 3.33, 14.73], [-0.97, 1.37, 14.73], [-2.35, 6.06, 14.73], [-0.97, 8.02, 14.73], [-4.29, 4.69, 16.1], [-5.67, 0.0, 16.1], [-4.98, 4.69, 17.08], [-4.98, 0.0, 17.08], [-5.67, 4.69, 18.06], [-4.29, 0.0, 18.06], [-6.64, 4.69, 19.43], [-3.32, 0.0, 19.43], [-1.66, 7.04, 19.43], [-1.66, 2.35, 19.43], [-2.35, 8.02, 19.43], [-0.97, 6.06, 19.43], [-2.35, 1.37, 19.43], [-0.97, 3.33, 19.43], [-4.31, 0.01, 20.79], [-5.65, 4.69, 20.8], [-5.32, 9.15, 21.39], [-4.72, 5.2, 21.36], [-6.35, 8.9, 21.97], [-3.77, 5.71, 21.91], [-7.0, 8.84, 23.54], [-3.05, 5.83, 23.44], [-2.07, 3.26, 23.59], [-1.31, 7.97, 23.63], [-2.56, 4.3, 23.96], [-1.64, 2.19, 23.25], [-1.73, 6.87, 23.33], [-0.84, 9.02, 23.96], [-5.85, 8.18, 24.61], [-5.02, 7.3, 24.55], [-4.18, 6.43, 24.57], [-11.44, 4.97, 6.86], [-11.82, 5.06, 7.97], [-12.14, 5.14, 9.2], [-0.05, 5.15, 10.3], [-9.59, 0.44, 10.83], [-8.55, 7.36, 10.43], [-8.21, 2.67, 10.2], [-9.4, 8.24, 10.68], [-7.82, 6.46, 10.22], [-8.62, 1.5, 10.08], [-7.73, 3.74, 10.27], [-10.85, 1.0, 11.73], [-12.75, 5.23, 11.89], [-11.58, 0.45, 12.56], [-11.82, 4.98, 12.62], [-12.31, 0.0, 13.37], [-10.92, 4.69, 13.37], [0.0, 0.0, 14.73], [-9.96, 4.69, 14.73], [-8.3, 2.35, 14.73], [-8.3, 7.04, 14.73], [-8.99, 3.33, 14.73], [-7.61, 1.37, 14.73], [-8.99, 6.06, 14.73], [-7.61, 8.02, 14.73], [-10.92, 4.69, 16.1], [-12.31, 0.0, 16.1], [-11.62, 4.69, 17.08], [-11.62, 0.0, 17.08], [-12.31, 4.69, 18.06], [-10.92, 0.0, 18.06], [0.0, 4.69, 19.43], [-9.96, 0.0, 19.43], [-8.3, 7.04, 19.43], [-8.3, 2.35, 19.43], [-8.99, 8.02, 19.43], [-7.61, 6.06, 19.43], [-8.99, 1.37, 19.43], [-7.61, 3.33, 19.43], [-10.95, 9.38, 20.79], [-12.3, 4.71, 20.8], [-11.91, 0.48, 21.34], [-11.27, 4.45, 21.37], [-12.88, 0.96, 21.87], [-10.23, 4.19, 21.93], [-0.32, 1.14, 23.4], [-9.62, 4.14, 23.52], [-7.83, 2.08, 23.77], [-8.79, 6.77, 23.76], [-8.21, 3.19, 23.51], [-7.37, 1.0, 24.08], [-9.25, 5.7, 24.05], [-8.4, 7.89, 23.5], [-12.47, 1.75, 24.51], [-11.62, 2.62, 24.5], [-10.78, 3.49, 24.57], [-7.82, 7.41, 44.34], [-13.09, 0.44, 42.82], [-13.09, 5.0, 42.83], [-9.64, 7.41, 42.92], [-3.02, 5.04, 42.92], [-3.02, 0.39, 42.91], [-11.53, 7.41, 41.56], [-5.17, 7.41, 41.14], [-3.68, 5.05, 39.75], [-3.68, 0.38, 39.75], [-7.0, 7.41, 39.72], [-0.36, 5.04, 39.73], [-0.35, 0.4, 39.71], [-8.84, 7.41, 38.32], [-2.49, 7.41, 38.01], [-1.01, 5.06, 36.59], [-1.01, 0.37, 36.59], [-4.33, 7.41, 36.59], [-4.35, 0.33, 36.61], [-4.3, 5.1, 36.58], [-6.17, 7.41, 35.18], [-13.09, 7.41, 34.87], [-4.97, 0.37, 33.46], [-4.97, 5.06, 33.46], [-1.65, 7.41, 33.45], [-1.68, 0.33, 33.47], [-1.63, 5.1, 33.44], [-3.49, 7.41, 32.04], [-10.42, 7.41, 31.73], [-2.3, 0.38, 30.29], [-2.3, 5.04, 30.28], [-12.26, 7.41, 30.33], [-5.63, 5.03, 30.33], [-5.62, 0.4, 30.33], [-0.8, 7.41, 28.91], [-7.73, 7.41, 28.5], [-12.82, 0.29, 27.21], [-12.8, 5.13, 27.22], [-2.98, 2.71, 27.15], [-2.96, 5.03, 27.15], [-2.96, 0.4, 27.15], [-11.44, 7.41, 25.72], [-1.19, 2.72, 44.34], [-6.45, 5.13, 42.82], [-6.45, 0.31, 42.83], [-3.0, 2.72, 42.92], [-9.66, 0.34, 42.92], [-9.66, 5.09, 42.91], [-4.89, 2.71, 41.56], [-11.81, 2.72, 41.14], [-10.32, 0.36, 39.75], [-10.32, 5.08, 39.75], [-0.36, 2.72, 39.72], [-7.0, 0.34, 39.73], [-6.99, 5.09, 39.71], [-2.2, 2.72, 38.32], [-9.13, 2.71, 38.01], [-7.65, 0.37, 36.59], [-7.65, 5.06, 36.59], [-10.96, 2.71, 36.59], [-10.99, 5.02, 36.61], [-10.94, 0.4, 36.58], [-12.81, 2.72, 35.18], [-6.45, 2.71, 34.87], [-11.61, 5.06, 33.46], [-11.61, 0.37, 33.46], [-8.29, 2.71, 33.45], [-8.32, 5.02, 33.47], [-8.27, 0.4, 33.44], [-10.13, 2.72, 32.04], [-3.78, 2.71, 31.73], [-8.94, 5.08, 30.29], [-8.94, 0.35, 30.28], [-5.62, 2.71, 30.33], [-12.26, 0.33, 30.33], [-12.26, 5.09, 30.33], [-7.44, 2.71, 28.91], [-1.09, 2.72, 28.5], [-6.18, 4.99, 27.21], [-6.17, 0.44, 27.21], [-9.62, 7.41, 27.15], [-9.6, 0.33, 27.15], [-9.59, 5.09, 27.15], [-4.8, 2.71, 25.73]], "relaxed_positions_A": [[-4.8, 4.97, 6.86], [-5.18, 5.06, 7.97], [-5.51, 5.14, 9.2], [-6.69, 5.15, 10.3], [-2.95, 0.44, 10.83], [-1.91, 7.36, 10.43], [-1.57, 2.67, 10.2], [-2.76, 8.24, 10.68], [-1.18, 6.46, 10.22], [-1.98, 1.5, 10.08], [-1.09, 3.74, 10.27], [-4.21, 1.0, 11.73], [-6.12, 5.23, 11.89], [-4.94, 0.45, 12.56], [-5.18, 4.98, 12.62], [-5.67, 0.0, 13.37], [-4.29, 4.69, 13.37], [-6.64, 0.0, 14.73], [-3.32, 4.69, 14.73], [-1.66, 2.35, 14.73], [-1.66, 7.04, 14.73], [-2.35, 3.33, 14.73], [-0.97, 1.37, 14.73], [-2.35, 6.06, 14.73], [-0.97, 8.02, 14.73], [-4.29, 4.69, 16.1], [-5.67, 0.0, 16.1], [-4.98, 4.69, 17.08], [-4.98, 0.0, 17.08], [-5.67, 4.69, 18.06], [-4.29, 0.0, 18.06], [-6.64, 4.69, 19.43], [-3.32, 0.0, 19.43], [-1.66, 7.04, 19.43], [-1.66, 2.35, 19.43], [-2.35, 8.02, 19.43], [-0.97, 6.06, 19.43], [-2.35, 1.37, 19.43], [-0.97, 3.33, 19.43], [-4.29, 0.03, 20.8], [-5.64, 4.69, 20.79], [-5.28, 9.18, 21.44], [-4.69, 5.23, 21.29], [-6.29, 8.95, 22.06], [-3.72, 5.76, 21.79], [-7.05, 8.78, 23.56], [-3.07, 5.84, 23.36], [-2.04, 3.26, 23.48], [-1.37, 8.04, 23.75], [-2.43, 4.36, 23.77], [-1.66, 2.14, 23.19], [-1.86, 7.0, 23.4], [-0.82, 9.04, 24.13], [-5.99, 8.02, 24.69], [-5.16, 7.15, 24.5], [-4.35, 6.26, 24.42], [-11.44, 4.97, 6.86], [-11.82, 5.06, 7.97], [-12.14, 5.14, 9.2], [-0.05, 5.15, 10.3], [-9.59, 0.44, 10.83], [-8.55, 7.36, 10.43], [-8.21, 2.67, 10.2], [-9.4, 8.24, 10.68], [-7.82, 6.46, 10.22], [-8.62, 1.5, 10.08], [-7.73, 3.74, 10.27], [-10.85, 1.0, 11.73], [-12.75, 5.23, 11.89], [-11.58, 0.45, 12.56], [-11.82, 4.98, 12.62], [-12.31, 0.0, 13.37], [-10.92, 4.69, 13.37], [0.0, 0.0, 14.73], [-9.96, 4.69, 14.73], [-8.3, 2.35, 14.73], [-8.3, 7.04, 14.73], [-8.99, 3.33, 14.73], [-7.61, 1.37, 14.73], [-8.99, 6.06, 14.73], [-7.61, 8.02, 14.73], [-10.92, 4.69, 16.1], [-12.31, 0.0, 16.1], [-11.62, 4.69, 17.08], [-11.62, 0.0, 17.08], [-12.31, 4.69, 18.06], [-10.92, 0.0, 18.06], [0.0, 4.69, 19.43], [-9.96, 0.0, 19.43], [-8.3, 7.04, 19.43], [-8.3, 2.35, 19.43], [-8.99, 8.02, 19.43], [-7.61, 6.06, 19.43], [-8.99, 1.37, 19.43], [-7.61, 3.33, 19.43], [-10.94, 9.37, 20.8], [-12.28, 4.69, 20.79], [-11.86, 0.46, 21.42], [-11.27, 4.31, 21.32], [-12.79, 0.92, 22.03], [-10.25, 3.93, 21.85], [-0.34, 1.14, 23.49], [-9.68, 4.06, 23.46], [-7.92, 1.95, 23.93], [-8.81, 6.74, 23.53], [-8.36, 3.04, 23.66], [-7.4, 0.9, 24.24], [-9.19, 5.63, 23.75], [-8.45, 7.88, 23.33], [-12.59, 1.84, 24.67], [-11.76, 2.73, 24.53], [-10.97, 3.64, 24.5], [-7.74, 7.37, 44.17], [-13.01, 0.4, 42.64], [-13.01, 4.97, 42.65], [-9.56, 7.38, 42.74], [-2.94, 5.0, 42.75], [-2.94, 0.36, 42.74], [-11.45, 7.37, 41.39], [-5.09, 7.38, 40.97], [-3.6, 5.01, 39.57], [-3.6, 0.35, 39.58], [-6.91, 7.38, 39.54], [-0.28, 5.0, 39.55], [-0.27, 0.36, 39.54], [-8.76, 7.38, 38.15], [-2.41, 7.37, 37.83], [-0.92, 5.03, 36.42], [-0.93, 0.33, 36.42], [-4.24, 7.37, 36.42], [-4.27, 0.29, 36.43], [-4.22, 5.06, 36.41], [-6.08, 7.38, 35.01], [-13.01, 7.37, 34.69], [-4.89, 0.33, 33.28], [-4.89, 5.03, 33.28], [-1.57, 7.37, 33.28], [-1.59, 0.29, 33.3], [-1.54, 5.06, 33.27], [-3.41, 7.38, 31.87], [-10.34, 7.37, 31.56], [-2.25, 0.31, 30.1], [-2.19, 4.99, 30.15], [-12.17, 7.35, 30.15], [-5.52, 5.01, 30.16], [-5.55, 0.38, 30.14], [-0.72, 7.32, 28.74], [-7.67, 7.43, 28.34], [-12.81, 0.19, 27.04], [-12.68, 5.02, 27.07], [-2.9, 2.66, 26.97], [-2.84, 4.97, 27.06], [-2.93, 0.34, 26.94], [-11.39, 7.34, 25.57], [-1.1, 2.68, 44.17], [-6.37, 5.09, 42.64], [-6.37, 0.27, 42.65], [-2.92, 2.68, 42.74], [-9.58, 0.31, 42.75], [-9.58, 5.05, 42.74], [-4.81, 2.68, 41.39], [-11.73, 2.68, 40.97], [-10.24, 0.32, 39.57], [-10.24, 5.04, 39.58], [-0.27, 2.68, 39.54], [-6.92, 0.31, 39.55], [-6.91, 5.06, 39.54], [-2.12, 2.68, 38.15], [-9.05, 2.68, 37.83], [-7.56, 0.33, 36.42], [-7.56, 5.03, 36.42], [-10.88, 2.68, 36.42], [-10.91, 4.99, 36.43], [-10.86, 0.37, 36.41], [-12.72, 2.68, 35.01], [-6.37, 2.68, 34.69], [-11.53, 5.03, 33.28], [-11.53, 0.33, 33.28], [-8.21, 2.68, 33.28], [-8.23, 4.99, 33.3], [-8.18, 0.37, 33.27], [-10.05, 2.68, 31.87], [-3.7, 2.68, 31.56], [-8.82, 5.06, 30.15], [-8.89, 0.35, 30.1], [-5.53, 2.69, 30.14], [-12.2, 0.27, 30.15], [-12.16, 5.04, 30.16], [-7.35, 2.71, 28.72], [-1.03, 2.62, 28.34], [-6.05, 5.02, 27.06], [-6.14, 0.43, 27.02], [-9.56, 7.39, 26.98], [-9.59, 0.32, 26.95], [-9.48, 5.08, 27.06], [-4.73, 2.7, 25.55]], "largest_force_eV_per_A": 0.204}, "notes_on_the_results": {"warnings": ["The slab of SiC₂N₄ carries a field. The values are less sure for that.", "Alone, the slab of SiC₂N₄ has states deep in its gap, as a face that isn't fully reconstructed does. Its bare levels, the dipole and the work may therefore be far from a real surface's, and so may the line-up where the crystals hardly bond.", "K₂PtCl₄'s bare levels, and so the dipole, are those of its partly filled plane, and may be far from a real surface's. So may the line-up, where the crystals hardly bond.", "The joined cell has rearranged, moving an atom of N in SiC₂N₄ by 3.7 Å, and another search could end elsewhere.", "Alone, the slab of SiC₂N₄ has rearranged, moving an atom of N by 3.8 Å, much as in the joined cell. Its bare levels are that slab's, and the work is measured against it.", "The comparison with measurements had each search's own bare slabs and joined cell, so it doesn't test a work that is found this way."], "why_null": "Values of valence_offset_eV, conduction_offset_eV, interface_dipole_eV and alignment that aren't known to be sound are left out."}, "run_times": ["structure search with the learned potential PET-MAD and D3 (196 atoms): 965 s on 16 vCPUs (AMD EPYC).", "r²SCAN+rVV10 potentials and edges of a bulk crystal in our DFT code, 2 runs (7 to 14 atoms): 5 s each on 16 vCPUs (AMD EPYC).", "HSE06 band edges of a bulk crystal in our DFT code, 2 runs (7 to 14 atoms): 7 to 10 s each on 16 vCPUs (AMD EPYC, Intel Xeon).", "r²SCAN+rVV10 relaxation of a slab in our DFT code, 3 runs (84 to 196 atoms): 131 to 1,179 s each on 16 vCPUs (Intel Xeon).", "r²SCAN+rVV10 single point of a slab in our DFT code, 3 runs (84 to 196 atoms): 37 to 166 s each on 16 vCPUs (Intel Xeon).", "r²SCAN+rVV10 single point of the table's slab in our DFT code (112 atoms): 36 s on 16 vCPUs (Intel Xeon).", "r²SCAN+rVV10 single point of a slab in our DFT code, 2 runs (196 atoms): 167 to 194 s each on 16 vCPUs (Intel Xeon).", "r²SCAN+rVV10 single point of a slab in our DFT code, 2 runs (84 to 112 atoms): 99 to 174 s each on 8 vCPUs (Intel Xeon).", "potentials and band edges of a bulk crystal in our DFT code, in r²SCAN+rVV10, 2 runs (7 to 14 atoms): 6 to 7 s each on 16 vCPUs (AMD EPYC, Intel Xeon).", "search of a film's placings with the learned potential PET-MAD and D3 (196 atoms): 137 s on 16 vCPUs (Intel Xeon).", "r²SCAN+rVV10 relaxation of a slab in our DFT code (196 atoms): 1,174 s on 32 vCPUs (Intel Xeon).", "HSE06 band edges of SiC₂N₄, at listed points and over the zone, in our DFT code (14 atoms): 13 s on 16 vCPUs (AMD EPYC).", "HSE06 band edges of K₂PtCl₄, at listed points and over the zone, in our DFT code (7 atoms): 9 s on 16 vCPUs (Intel Xeon)."]}